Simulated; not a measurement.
{"formula": "La4ScS7", "space_group": "Cm", "property": "plasma frequency and Fermi velocity", "method": {"name": "r²SCAN+rVV10", "program": "The DFT code and BoltzTraP2 26.3.1", "known_error": "In our tests on 28 metals, its plasma frequencies missed the measured ones by 13% in the median and were mostly too high, most of all in the magnets Fe and FeSn, at 1.7 and 2.6 times the measured."}, "notes": ["BoltzTraP2 interpolated the bands from 574 irreducible k-points. The sums over the Fermi surface are at 300 K, without spin–orbit coupling. The plasma frequency is Drude's, unscreened. All electrons are taken to have one mean free path λ, which isn't calculated. Correlations that make electrons heavier are left out."], "values": {"plasma_frequency_eV": 1.88, "rms_fermi_velocity_1e5_m_per_s": 4.9, "resistivity_times_mean_free_path_1e-16_ohm_m2": 69.5, "lowest_plasma_frequency_eV": 0.78, "highest_plasma_frequency_eV": 2.86, "resistivity_times_mean_free_path_along_best_axis_1e-16_ohm_m2": 31.5, "resistivity_times_mean_free_path_along_worst_axis_1e-16_ohm_m2": 361}, "structure": {"cell": {"a": 13.31, "b": 3.972, "c": 11.717, "beta": 105.71}, "sites": [["La", "2a", 0, 0, 0], ["La", "2a", 0.1065, 0, 0.444], ["La", "2a", 0.3068, 0, 0.2123], ["La", "2a", 0.6988, 0, 0.8106], ["Sc", "2a", 0.8823, 0, 0.5815], ["S", "2a", 0.0343, 0, 0.7712], ["S", "2a", 0.2776, 0, 0.6562], ["S", "2a", 0.338, 0, 0.9584], ["S", "2a", 0.4745, 0, 0.5032], ["S", "2a", 0.6616, 0, 0.0609], ["S", "2a", 0.7405, 0, 0.3755], ["S", "2a", 0.9621, 0, 0.2234]], "relaxed_in": "r²SCAN+rVV10", "starting_structure": "a guess, made by putting other elements into a known structure and scaling its cell"}, "ground_state": {"method": "r²SCAN+rVV10", "program": "dft", "energy_above_hull_meV_per_atom": 46, "magnetic_order": "none"}, "notes_on_the_results": {"notes": ["The plasma frequency is 2.86 eV along b, 1.36 at 7° from a and 0.78 at 7° from the normal to the ab plane, with a root mean square of 1.88. On their own k-mesh, these sums have 0.14 states per eV and atom at the Fermi level.", "The resistivity times λ is 31.5 × 10⁻¹⁶ Ω m² along b, 115 at 5° from a and 361 at 5° from the normal to the ab plane, with a harmonic mean of 69.5.", "The remaining notes are on the crystal's structure and ground state.", "The ground state's Fermi level lies about 0.9 eV above a gap of about 1.2 eV, with 1 electron between them for every 12 atoms."]}, "run_times": {"this_property": ["r²SCAN+rVV10 single point with band energies, 5 runs (12 atoms, 160 k-points): from 21 s to 84 s (both of those: bands at 320 k-points) on 16 vCPUs, summing to 3.3 min.", "BoltzTraP2, band interpolation and Boltzmann transport, 3 runs (12 atoms, 3 bands): from 2 s (82 irreducible k-points) to 3 s (574 irreducible k-points) on 4 vCPUs (Intel Xeon), summing to 7 s.", "Together these used 54 vCPU-minutes."]}}